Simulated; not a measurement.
{"formula": "YCu3S3", "space_group": "P-31m", "property": "infrared spectrum", "method": {"name": "r²SCAN, from the harmonic vibrations at Γ and the Born charges", "program": "dft", "known_error": "In our tests of r²SCAN on 200 measured infrared and Raman lines of 41 crystals, half of the frequencies were within 1.6% and nine in ten within 7%, soft ones worst, but no intensity was compared with a measurement."}, "notes": ["By symmetry, the optical modes are 4A1g + 7Eg, seen in Raman spectra alone; 4A2u + 6Eu, seen in infrared spectra alone; and 2A1u + 3A2g, seen in neither.", "Only a few kinds of bond are examined in naming a mode's motion, so it may also stretch others.", "The lines are at their harmonic, transverse frequencies. Stability away from Γ wasn't calculated. Intensities are areas, averaged over directions and for a mole of the formula as it's written. A relative one has the largest as 100, and is null where symmetry forbids the line. Brackets give the direction of the field that is absorbed. Only the main shares of the kinetic energy are given.", "The remaining notes are on the crystal's structure and ground state.", "r²SCAN puts Cu's and Ag's filled d levels too high, so such a compound's gap is typically 0.6 to 1.1 eV too narrow, and can close."], "values": {"infrared_active_lines": 10, "strongest_line_cm-1": 224, "its_intensity_km_per_mol": 828, "total_intensity_km_per_mol": 2151, "highest_polar_longitudinal_frequency_cm-1": 315, "lines": [{"frequency_cm-1": 77, "symmetry": "Eg", "relative_intensity": null, "raman_active": true, "kinetic_energy": "Cu 85%"}, {"frequency_cm-1": 79, "symmetry": "Eu (⊥ c)", "relative_intensity": 0, "raman_active": false, "kinetic_energy": "Cu 92%"}, {"frequency_cm-1": 87, "symmetry": "A2u (∥ c)", "relative_intensity": 1, "raman_active": false, "kinetic_energy": "Cu 87%"}, {"frequency_cm-1": 87, "symmetry": "A2g", "relative_intensity": null, "raman_active": false, "kinetic_energy": "Cu 94%"}, {"frequency_cm-1": 97, "symmetry": "A1u", "relative_intensity": null, "raman_active": false, "kinetic_energy": "Cu 97%"}, {"frequency_cm-1": 97, "symmetry": "Eg", "relative_intensity": null, "raman_active": true, "kinetic_energy": "Cu 93%"}, {"frequency_cm-1": 102, "symmetry": "Eu (⊥ c)", "relative_intensity": 4, "raman_active": false, "kinetic_energy": "Cu 75%"}, {"frequency_cm-1": 102, "symmetry": "A1g", "relative_intensity": null, "raman_active": true, "kinetic_energy": "Cu 88%"}, {"frequency_cm-1": 109, "symmetry": "A1g", "relative_intensity": null, "raman_active": true, "kinetic_energy": "Cu 98%"}, {"frequency_cm-1": 109, "symmetry": "Eg", "relative_intensity": null, "raman_active": true, "kinetic_energy": "Cu 84%"}, {"frequency_cm-1": 116, "symmetry": "Eu (⊥ c)", "relative_intensity": 0, "raman_active": false, "kinetic_energy": "Cu 54%, Y 42%"}, {"frequency_cm-1": 123, "symmetry": "A2g", "relative_intensity": null, "raman_active": false, "kinetic_energy": "Y 95%"}, {"frequency_cm-1": 153, "symmetry": "A2u (∥ c)", "relative_intensity": 3, "raman_active": false, "kinetic_energy": "Cu 47%, Y 29%, S 24%", "motion": "stretches Cu–S"}, {"frequency_cm-1": 159, "symmetry": "Eg", "relative_intensity": null, "raman_active": true, "kinetic_energy": "Y 80%"}, {"frequency_cm-1": 211, "symmetry": "A2u (∥ c)", "relative_intensity": 80, "raman_active": false, "kinetic_energy": "S 57%, Y 38%"}, {"frequency_cm-1": 224, "symmetry": "Eu (⊥ c)", "relative_intensity": 100, "raman_active": false, "kinetic_energy": "S 70%, Cu 19%", "motion": "stretches Cu–S"}, {"frequency_cm-1": 248, "symmetry": "Eg", "relative_intensity": null, "raman_active": true, "kinetic_energy": "S 81%, Cu 19%", "motion": "stretches Cu–S"}, {"frequency_cm-1": 254, "symmetry": "Eu (⊥ c)", "relative_intensity": 46, "raman_active": false, "kinetic_energy": "S 84%", "motion": "stretches Cu–S"}, {"frequency_cm-1": 267, "symmetry": "Eg", "relative_intensity": null, "raman_active": true, "kinetic_energy": "S 88%", "motion": "stretches Cu–S"}, {"frequency_cm-1": 271, "symmetry": "A2u (∥ c)", "relative_intensity": 24, "raman_active": false, "kinetic_energy": "S 81%", "motion": "stretches Cu–S"}, {"frequency_cm-1": 281, "symmetry": "A1g", "relative_intensity": null, "raman_active": true, "kinetic_energy": "S 90%", "motion": "stretches Cu–S"}, {"frequency_cm-1": 298, "symmetry": "Eg", "relative_intensity": null, "raman_active": true, "kinetic_energy": "S 97%", "motion": "stretches Cu–S"}, {"frequency_cm-1": 301, "symmetry": "A2g", "relative_intensity": null, "raman_active": false, "kinetic_energy": "S 94%", "motion": "stretches Cu–S"}, {"frequency_cm-1": 312, "symmetry": "Eu (⊥ c)", "relative_intensity": 3, "raman_active": false, "kinetic_energy": "S 100%", "motion": "stretches Cu–S"}, {"frequency_cm-1": 323, "symmetry": "A1g", "relative_intensity": null, "raman_active": true, "kinetic_energy": "S 97%", "motion": "stretches Cu–S"}, {"frequency_cm-1": 339, "symmetry": "A1u", "relative_intensity": null, "raman_active": false, "kinetic_energy": "S 97%", "motion": "stretches Cu–S"}]}, "structure": {"cell": {"a": 6.649, "c": 6.37}, "sites": [["Y", "2c", "1/3", "2/3", 0], ["Cu", "6k", 0.3399, 0, 0.3704], ["S", "6k", 0.3308, 0, 0.7475]], "relaxed_in": "r²SCAN", "starting_structure": "a guess, made by putting other elements into another crystal's structure, and relaxing or resizing it with learned potentials"}, "ground_state": {"method": "r²SCAN", "program": "dft", "energy_above_hull_meV_per_atom": 0, "magnetic_order": "none"}, "notes_on_the_results": {"notes": ["The Born charges, as means over directions and each element's atoms, are 4.45 for Y, 0.70 for Cu and −2.18 for S. A line's dipole needn't follow from the mean Born charges, since their principal values run from −2.70 to −1.28 for S."]}, "run_times": {"this_property": ["r²SCAN DFPT Γ-point phonons, permittivity and Born charges with their ground state (14 atoms, 80 k-points, further k-points of its own for the field's response): 32 s on 16 vCPUs (AMD EPYC)."]}}